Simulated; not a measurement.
{"formula": "Y3Ag2Ge4", "space_group": "C2/m", "property": "plasma frequency and Fermi velocity", "method": {"name": "r²SCAN", "program": "The DFT code and BoltzTraP2 26.3.1", "known_error": "In our tests on 28 metals, its plasma frequencies missed the measured ones by 13% in the median and were mostly too high, most of all in the magnets Fe and FeSn, at 1.7 and 2.6 times the measured."}, "notes": ["BoltzTraP2 interpolated the bands from 2341 irreducible k-points. The sums over the Fermi surface are at 300 K, without spin–orbit coupling. The plasma frequency is Drude's, unscreened. All electrons are taken to have one mean free path λ, which isn't calculated. Correlations that make electrons heavier are left out."], "caution": "The crystal's structure or ground state is in some doubt; see the notes after the results.", "values": {"plasma_frequency_eV": 3.3, "rms_fermi_velocity_1e5_m_per_s": 5.2, "resistivity_times_mean_free_path_1e-16_ohm_m2": 26.8, "lowest_plasma_frequency_eV": 2.18, "highest_plasma_frequency_eV": 4.0, "resistivity_times_mean_free_path_along_best_axis_1e-16_ohm_m2": 21.6, "resistivity_times_mean_free_path_along_worst_axis_1e-16_ohm_m2": 42.2}, "structure": {"cell": {"a": 10.808, "b": 4.389, "c": 8.343, "beta": 105.19}, "sites": [["Y", "2a", 0, 0, 0], ["Y", "4i", 0.3399, 0, 0.3263], ["Ag", "4i", 0.3801, 0, 0.7137], ["Ge", "4i", 0.0611, 0, 0.393], ["Ge", "4i", 0.2884, 0, 0.9586]], "relaxed_in": "r²SCAN", "starting_structure": "a guess, made by putting other elements into a structure that a learned potential had relaxed, and scaling its cell"}, "ground_state": {"method": "r²SCAN", "program": "dft", "energy_above_hull_meV_per_atom": 61, "magnetic_order": "none"}, "notes_on_the_results": {"notes": ["The plasma frequency is 4.00 eV along b, 3.45 at 6° from [10−1] and 2.18 at 21° from [101], with a root mean square of 3.30. On their own k-mesh, these sums have 0.33 states per eV and atom at the Fermi level.", "The resistivity times λ is 21.6 × 10⁻¹⁶ Ω m² along b, 23.9 at 10° from [10−1] and 42.2 at 22° from the normal to the ab plane, with a harmonic mean of 26.8.", "The remaining notes are on the crystal's structure and ground state.", "Started from a learned potential's guess instead, DFT relaxes the crystal into another form, with space group C2/m and 20.96 Å³ per atom, which is 3 meV per atom lower."]}, "run_times": {"this_property": ["r²SCAN single point with band energies, 8 runs (9 atoms, 240 k-points): from 9 s (bands at 128 k-points) to 71 s (bands at 1,170 k-points) on 16 vCPUs (Intel Xeon), summing to 4.2 min.", "BoltzTraP2, band interpolation and Boltzmann transport, 4 runs (9 atoms): from 3 s (4 bands, 128 irreducible k-points) to 25 s (5 bands, 2,341 irreducible k-points) on 4 vCPUs (AMD EPYC), summing to 38 s.", "Together these used 70 vCPU-minutes."]}}